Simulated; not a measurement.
{"material": "P6₃/mmc WSe₂(0001) on I-42d CuInSe₂(101)", "family": "junctions of semiconductors and insulators", "design": {"substrate": "CuInSe2", "film": "WSe2", "fit": 1}, "method": "One abrupt interface between two stoichiometric slabs in vacuum, at 0 K, with the film strained to the substrate. Indices are on the axes of each space group's standard setting. Each crystal was relaxed beforehand in r²SCAN+rVV10 in VASP. The learned potential PET-MAD ranked its faces and endings, and with D3 chose the arrangement, and but for magnetic metals and some other magnets set the film's thinning and inner displacements and each slab's far face, which DFT holds as they are. r²SCAN+rVV10 in our DFT code (PAW, 480 eV, dipole correction) relaxed up to 6 Å on each side of the interface, and the same atoms of each slab alone, for up to three pairs of endings. The values are those of the pair with the highest work of separation less the cost of its two cuts, which is the potential's less what the bare slabs gain in DFT. Band edges are those of the unstrained bulk crystals in HSE06, plus any spin–orbit shift from r²SCAN in VASP, lined up by the atoms' potentials in each slab's middle, and followed to the interface along any field there.", "check_against_measurements": {"summary": "The valence offsets were compared with published measurements on 103 pairs, whatever face was measured, and the conduction offsets on 40, many of them derived from measured gaps. They were 0.91 and 0.93 eV off (root mean square). Half of the valence offsets were within 0.38 eV, but 19 missed by over 1 eV, and the worst by 3.9 eV. Sorted afterwards, those with a face that is said to be made neutral by a partly filled plane, or with a warning of a field, did no better than predicting no change, and those with a gap of over 6 eV were about 1.2 eV off. The work and the dipole are unchecked. About a fifth of the library was added after this comparison: most of its magnets, ordered alloys and semimetals, every crystal of over 24 atoms, and those with Pr, Nd or a noble gas.", "properties": {"valence offset": {"bar": "missed, with a mean error in a change of 0.92 eV, against a bar of 0.35 and 1.76 for predicting no change", "least_change_taken_as_resolved": "0.95 eV"}, "conduction offset": {"bar": "missed, with a mean error in a change of 0.70 eV, against a bar of 0.35 and 1.42 for predicting no change", "least_change_taken_as_resolved": "0.95 eV"}}}, "known_limit": "Our DFT code often warns that a k-mesh, which is shifted off Γ, lacks the crystal's symmetry. For 107 bulk crystals with that warning, the HSE06 gaps were within 0.1 eV of VASP's. Its effect on the slabs is untested.", "warnings": ["Nothing tests how far the two crystals would react in time, or whether this interface could be grown. Other faces, endings or oxygen contents can give very different values."], "caution": "Some of these results are doubtful; see the notes after them.", "substrate": {"formula": "CuInSe2", "space_group": "I-42d", "lattice_lengths_A": [5.786, 5.786, 11.613], "face": "(101)", "cells_in_the_ending": 1, "outer_planes_before_relaxing": "Se, In at 0.8 Å, Se at 1.5 Å, In at 2.1 Å", "on_the_relaxed_bare_face": "each element's outermost atom lies at a depth of 0.0 Å for Se, 1.4 Å for In and 3.2 Å for Cu", "hse06_gap_eV": 0.74, "r2scan_rvv10_gap_without_spin_orbit_coupling_eV": 0.03, "spin_orbit_coupling_included": true, "bare_ionisation_energy_eV": 5.65, "bare_electron_affinity_eV": 4.91}, "film": {"formula": "WSe2", "space_group": "P6_3/mmc", "lattice_lengths_A": [3.299, 3.299, 13.083], "face": "(0001)", "cells_in_the_ending": 1, "outer_planes_before_relaxing": "Se, W at 1.7 Å", "on_the_relaxed_bare_face": "each element's outermost atom lies at a depth of 0.0 Å for Se and 1.7 Å for W", "note": "The lattice lengths are the unstrained crystal's, and the bare levels the strained film's.", "hse06_gap_eV": 1.42, "r2scan_rvv10_gap_without_spin_orbit_coupling_eV": 1.12, "spin_orbit_coupling_included": true, "bare_ionisation_energy_eV": 5.1, "bare_electron_affinity_eV": 3.69}, "fit": "8 cells of WSe₂(0001) on 2 of CuInSe₂(101), with [1-100] along [010], in 75.1 Å² and 176 atoms; the film is strained by +1.2% and −1.7% in the plane and +0.4% along its normal", "values": {"valence_offset_eV": 0.5, "conduction_offset_eV": 1.18, "work_of_separation_J_per_m2": 0.22, "shortest_distance_across_A": 3.43, "interface_dipole_eV": -0.05, "alignment": "staggered (type II), with the lower conduction edge in CuInSe₂ and the higher valence edge in WSe₂"}, "standard_errors": {"work_of_separation_J_per_m2": 0.01, "valence_offset_eV": 0.26, "conduction_offset_eV": 0.26, "interface_dipole_eV": 0.24, "shortest_distance_across_A": 0.44}, "definitions": {"valence_offset_eV": "The film's valence edge less the substrate's.", "conduction_offset_eV": "The film's conduction edge less the substrate's.", "work_of_separation_J_per_m2": "The energy to part the interface into two relaxed slabs, with the film still strained.", "shortest_distance_across_A": "The shortest distance between an atom of the substrate and one of the film.", "interface_dipole_eV": "How far joining raises the film's levels against the substrate's, from where a common vacuum level puts them.", "standard_errors": "Rough allowances for tied endings, a field in a slab, charge in r²SCAN's bands or a semimetal's gap on the k-mesh. They aren't statistical, and leave out the method's own error."}, "search": ["the learned potential PET-MAD, with D3's dispersion, relaxed 32 placings of 2 pairs of endings, and has a work of separation of 0.24 J/m² for this one", "CuInSe₂ ends, before relaxing and in one cell of its face, in Se, In at 0.8 Å, Se at 1.5 Å, In at 2.1 Å", "WSe₂ ends, before relaxing and in one cell of its face, in Se, W at 1.7 Å"], "other_endings": ["in the same DFT with CuInSe₂ ending in Cu, Se at 0.6 Å, Cu at 1.3 Å, Se at 1.8 Å, which ranks 0.01 J/m² behind: valence offset +0.16 eV, conduction offset +0.83 eV, dipole −0.32 eV and work of separation 0.21 J/m², with a bare ionisation energy of 5.58 eV for CuInSe₂ and Se–Cu nearest across (its joined cell's furthest atom, of Cu, moved 1.10 Å)", "another pair of endings ties with the first, in this ranking or in the potential's alone, so its values could have come first"], "bonding": "shortest distance across 3.43 Å (Se–Se, the film's atom first); contacts within 1.17 times their covalent radii and 0.7 Å of both atoms' shortest: none", "structure": {"cell_A": [[5.786, 0.0, 0.0], [0.0, 12.975, 0.0], [0.0, 0.0, 64.8]], "symbols": "Cu Se Cu Se In Se In Se Cu Se Cu Se In Se In Se Cu Se Cu Se In Se In Se Cu Se Cu Se In Se In Se Cu Se Cu Se In Se In Se Cu Se Cu Se In Se In Se Cu Se Cu Se In Se In Se Cu Se Cu Se In Se In Se Cu Se Cu Se In Se In Se Cu Se Cu Se In Se In Se Se W Se Se W Se Se W Se Se W Se Se W Se Se W Se Se W Se Se W Se Se W Se Se W Se Se W Se Se W Se Se W Se Se W Se Se W Se Se W Se Se W Se Se W Se Se W Se Se W Se Se W Se Se W Se Se W Se Se W Se Se W Se Se W Se Se W Se Se W Se Se W Se Se W Se Se W Se Se W Se", "substrate_atoms": 80, "positions_from_the_learned_potential_A": [[0.0, 0.68, 7.6], [1.61, 2.06, 6.82], [0.3, 3.38, 8.19], [1.3, 5.73, 8.37], [2.78, 1.39, 9.01], [4.43, 3.28, 9.83], [2.87, 5.31, 10.42], [1.46, 0.8, 11.22], [0.0, 2.65, 11.71], [1.27, 4.6, 12.36], [2.89, 0.06, 13.01], [4.34, 1.92, 13.5], [2.89, 3.94, 14.3], [4.51, 5.89, 14.95], [0.0, 1.35, 15.6], [1.45, 3.37, 16.4], [0.0, 5.23, 16.89], [4.16, 0.69, 17.54], [2.89, 2.64, 18.18], [4.34, 4.5, 18.68], [0.0, 0.04, 19.48], [1.62, 1.98, 20.13], [0.0, 3.93, 20.77], [1.45, 5.95, 21.58], [2.89, 1.33, 22.07], [4.16, 3.27, 22.72], [2.89, 5.22, 23.36], [1.45, 0.59, 23.85], [0.0, 2.62, 24.66], [1.62, 4.56, 25.31], [2.89, 0.02, 25.95], [4.33, 2.03, 26.76], [2.91, 3.93, 27.28], [4.18, 5.89, 27.9], [5.6, 1.23, 28.66], [1.31, 3.16, 28.93], [0.05, 5.29, 29.86], [4.58, 0.59, 30.74], [3.31, 2.76, 30.45], [4.24, 4.68, 31.75], [2.89, 7.17, 7.6], [4.5, 8.55, 6.82], [3.19, 9.86, 8.19], [4.2, 12.22, 8.37], [5.67, 7.87, 9.01], [1.54, 9.77, 9.83], [5.76, 11.8, 10.42], [4.35, 7.29, 11.22], [2.89, 9.14, 11.71], [4.16, 11.09, 12.36], [0.0, 6.54, 13.01], [1.45, 8.41, 13.5], [0.0, 10.43, 14.3], [1.62, 12.38, 14.95], [2.89, 7.83, 15.6], [4.34, 9.85, 16.4], [2.89, 11.72, 16.89], [1.27, 7.18, 17.54], [5.79, 9.12, 18.18], [1.45, 10.99, 18.68], [2.89, 6.52, 19.48], [4.51, 8.47, 20.13], [2.89, 10.41, 20.77], [4.34, 12.44, 21.58], [0.0, 7.81, 22.07], [1.27, 9.76, 22.72], [5.79, 11.7, 23.36], [4.34, 7.08, 23.85], [2.89, 9.1, 24.66], [4.51, 11.05, 25.31], [0.0, 6.51, 25.95], [1.43, 8.52, 26.75], [0.02, 10.42, 27.29], [1.28, 12.38, 27.9], [2.72, 7.71, 28.64], [4.19, 9.65, 28.92], [2.93, 11.77, 29.86], [1.7, 7.09, 30.71], [0.4, 9.25, 30.46], [1.3, 11.19, 31.73], [1.75, 2.29, 57.98], [2.72, 0.67, 56.31], [1.75, 2.29, 54.65], [2.73, 0.68, 51.33], [1.75, 2.3, 49.66], [2.73, 0.68, 47.99], [1.76, 2.3, 44.76], [2.73, 0.68, 43.09], [1.76, 2.3, 41.42], [2.8, 0.68, 38.11], [1.82, 2.3, 36.45], [2.8, 0.68, 34.77], [1.75, 5.53, 57.98], [2.72, 3.91, 56.31], [1.75, 5.53, 54.65], [2.73, 3.92, 51.33], [1.75, 5.54, 49.66], [2.73, 3.92, 47.99], [1.76, 5.54, 44.76], [2.73, 3.92, 43.09], [1.76, 5.54, 41.42], [2.8, 3.92, 38.11], [1.83, 5.55, 36.45], [2.79, 3.92, 34.78], [4.64, 3.91, 57.98], [5.61, 2.29, 56.31], [4.64, 3.91, 54.65], [5.62, 2.3, 51.33], [4.65, 3.92, 49.66], [5.62, 2.3, 47.99], [4.65, 3.92, 44.76], [5.62, 2.3, 43.09], [4.65, 3.92, 41.42], [5.69, 2.31, 38.11], [4.72, 3.92, 36.44], [5.69, 2.3, 34.77], [1.75, 8.78, 57.98], [2.72, 7.16, 56.31], [1.75, 8.78, 54.65], [2.73, 7.16, 51.33], [1.75, 8.79, 49.66], [2.73, 7.16, 47.99], [1.76, 8.79, 44.76], [2.73, 7.17, 43.09], [1.76, 8.79, 41.42], [2.81, 7.17, 38.11], [1.83, 8.79, 36.44], [2.81, 7.17, 34.77], [4.64, 7.16, 57.98], [5.61, 5.53, 56.31], [4.64, 7.15, 54.65], [5.62, 5.54, 51.33], [4.65, 7.16, 49.66], [5.62, 5.54, 47.99], [4.65, 7.17, 44.76], [5.62, 5.54, 43.09], [4.65, 7.16, 41.42], [5.7, 5.55, 38.11], [4.73, 7.17, 36.44], [5.71, 5.55, 34.78], [1.75, 12.02, 57.98], [2.72, 10.4, 56.31], [1.75, 12.02, 54.65], [2.73, 10.41, 51.33], [1.75, 12.03, 49.66], [2.73, 10.41, 47.99], [1.76, 12.03, 44.76], [2.73, 10.41, 43.09], [1.76, 12.03, 41.42], [2.8, 10.41, 38.11], [1.83, 12.03, 36.45], [2.82, 10.41, 34.79], [4.64, 10.4, 57.98], [5.61, 8.78, 56.31], [4.64, 10.4, 54.65], [5.62, 8.79, 51.33], [4.65, 10.41, 49.66], [5.62, 8.79, 47.99], [4.65, 10.41, 44.76], [5.62, 8.79, 43.09], [4.65, 10.41, 41.42], [5.7, 8.79, 38.11], [4.73, 10.41, 36.45], [5.7, 8.79, 34.77], [4.64, 0.67, 57.98], [5.61, 12.02, 56.31], [4.64, 0.67, 54.65], [5.62, 12.03, 51.33], [4.65, 0.68, 49.66], [5.62, 12.03, 47.99], [4.65, 0.68, 44.76], [5.62, 12.03, 43.09], [4.65, 0.68, 41.42], [5.7, 12.04, 38.11], [4.71, 0.68, 36.45], [5.69, 12.04, 34.79]], "relaxed_positions_A": [[0.0, 0.68, 7.6], [1.61, 2.06, 6.82], [0.3, 3.38, 8.19], [1.3, 5.73, 8.37], [2.78, 1.39, 9.01], [4.43, 3.28, 9.83], [2.87, 5.31, 10.42], [1.46, 0.8, 11.22], [0.0, 2.65, 11.71], [1.27, 4.6, 12.36], [2.89, 0.06, 13.01], [4.34, 1.92, 13.5], [2.89, 3.94, 14.3], [4.51, 5.89, 14.95], [0.0, 1.35, 15.6], [1.45, 3.37, 16.4], [0.0, 5.23, 16.89], [4.16, 0.69, 17.54], [2.89, 2.64, 18.18], [4.34, 4.5, 18.68], [0.0, 0.04, 19.48], [1.62, 1.98, 20.13], [0.0, 3.93, 20.77], [1.45, 5.95, 21.58], [2.89, 1.33, 22.07], [4.16, 3.27, 22.72], [2.89, 5.22, 23.36], [1.45, 0.59, 23.85], [0.0, 2.62, 24.66], [1.62, 4.56, 25.31], [2.89, 0.02, 25.95], [4.33, 2.04, 26.76], [2.89, 3.92, 27.28], [4.18, 5.87, 27.89], [5.64, 1.21, 28.63], [1.3, 3.16, 28.93], [0.04, 5.29, 29.87], [4.6, 0.59, 30.7], [3.29, 2.76, 30.48], [4.26, 4.67, 31.78], [2.89, 7.17, 7.6], [4.5, 8.55, 6.82], [3.19, 9.86, 8.19], [4.2, 12.22, 8.37], [5.67, 7.87, 9.01], [1.54, 9.77, 9.83], [5.76, 11.8, 10.42], [4.35, 7.29, 11.22], [2.89, 9.14, 11.71], [4.16, 11.09, 12.36], [0.0, 6.54, 13.01], [1.45, 8.41, 13.5], [0.0, 10.43, 14.3], [1.62, 12.38, 14.95], [2.89, 7.83, 15.6], [4.34, 9.85, 16.4], [2.89, 11.72, 16.89], [1.27, 7.18, 17.54], [5.79, 9.12, 18.18], [1.45, 10.99, 18.68], [2.89, 6.52, 19.48], [4.51, 8.47, 20.13], [2.89, 10.41, 20.77], [4.34, 12.44, 21.58], [0.0, 7.81, 22.07], [1.27, 9.76, 22.72], [5.79, 11.7, 23.36], [4.34, 7.08, 23.85], [2.89, 9.1, 24.66], [4.51, 11.05, 25.31], [0.0, 6.51, 25.95], [1.43, 8.53, 26.76], [-0.01, 10.41, 27.28], [1.28, 12.36, 27.89], [2.75, 7.7, 28.62], [4.2, 9.64, 28.94], [2.93, 11.78, 29.86], [1.71, 7.08, 30.69], [0.39, 9.24, 30.5], [1.3, 11.2, 31.74], [1.83, 2.29, 57.92], [2.8, 0.67, 56.25], [1.83, 2.29, 54.59], [2.81, 0.68, 51.27], [1.84, 2.3, 49.6], [2.81, 0.68, 47.93], [1.84, 2.3, 44.7], [2.81, 0.68, 43.03], [1.84, 2.3, 41.36], [2.8, 0.68, 38.12], [1.82, 2.3, 36.46], [2.8, 0.68, 34.78], [1.83, 5.54, 57.92], [2.8, 3.92, 56.25], [1.83, 5.54, 54.59], [2.81, 3.92, 51.27], [1.84, 5.54, 49.6], [2.81, 3.92, 47.93], [1.84, 5.55, 44.7], [2.81, 3.92, 43.03], [1.84, 5.55, 41.36], [2.8, 3.92, 38.12], [1.83, 5.55, 36.46], [2.79, 3.92, 34.79], [4.73, 3.92, 57.92], [5.7, 2.29, 56.25], [4.72, 3.91, 54.59], [5.7, 2.3, 51.27], [4.73, 3.92, 49.6], [5.7, 2.3, 47.93], [4.74, 3.92, 44.7], [5.71, 2.3, 43.03], [4.74, 3.92, 41.36], [5.69, 2.31, 38.12], [4.72, 3.93, 36.45], [5.69, 2.3, 34.78], [1.83, 8.78, 57.92], [2.8, 7.16, 56.25], [1.83, 8.78, 54.59], [2.81, 7.17, 51.27], [1.84, 8.79, 49.6], [2.81, 7.17, 47.93], [1.84, 8.79, 44.7], [2.81, 7.17, 43.03], [1.84, 8.79, 41.36], [2.81, 7.17, 38.12], [1.83, 8.79, 36.45], [2.81, 7.17, 34.78], [4.73, 7.16, 57.92], [5.7, 5.54, 56.25], [4.72, 7.16, 54.59], [5.7, 5.54, 51.27], [4.73, 7.17, 49.6], [5.7, 5.55, 47.93], [4.74, 7.17, 44.7], [5.71, 5.55, 43.03], [4.74, 7.17, 41.36], [5.7, 5.54, 38.12], [4.72, 7.17, 36.45], [5.71, 5.55, 34.79], [1.83, 12.02, 57.92], [2.8, 10.4, 56.25], [1.83, 12.02, 54.59], [2.81, 10.41, 51.27], [1.84, 12.03, 49.6], [2.81, 10.41, 47.93], [1.84, 12.03, 44.7], [2.81, 10.41, 43.03], [1.84, 12.03, 41.36], [2.8, 10.41, 38.13], [1.83, 12.03, 36.45], [2.82, 10.41, 34.8], [4.73, 10.4, 57.92], [5.7, 8.78, 56.25], [4.72, 10.4, 54.59], [5.7, 8.79, 51.27], [4.73, 10.41, 49.6], [5.7, 8.79, 47.93], [4.74, 10.41, 44.7], [5.71, 8.79, 43.03], [4.74, 10.41, 41.36], [5.7, 8.79, 38.13], [4.73, 10.41, 36.46], [5.7, 8.79, 34.78], [4.73, 0.67, 57.92], [5.7, 12.02, 56.25], [4.72, 0.67, 54.59], [5.7, 12.03, 51.27], [4.73, 0.68, 49.6], [5.7, 12.03, 47.93], [4.74, 0.68, 44.7], [5.71, 12.03, 43.03], [4.74, 0.68, 41.36], [5.7, 12.04, 38.13], [4.72, 0.69, 36.46], [5.69, 12.04, 34.8]], "largest_force_eV_per_A": 0.02}, "notes_on_the_results": {"warnings": ["r²SCAN all but closes CuInSe₂'s gap, so its edges are less sure.", "In r²SCAN's narrower gaps the two crystals' bands overlap, so charge that passes between them may make the offsets too small."]}, "run_times": ["structure search with the learned potential PET-MAD and D3 (176 atoms): 176 s on 16 vCPUs (Intel Xeon).", "r²SCAN+rVV10 potentials and edges of a bulk crystal in our DFT code, 2 runs (6 to 8 atoms): 6 to 10 s each on 16 vCPUs (AMD EPYC).", "HSE06 band edges of a bulk crystal in our DFT code, 2 runs (6 to 8 atoms): 13 to 15 s each on 16 vCPUs (AMD EPYC).", "r²SCAN+rVV10 relaxation of a slab in our DFT code, 5 runs (80 to 176 atoms): 140 to 1,410 s each on 16 vCPUs (AMD EPYC).", "r²SCAN+rVV10 single point of a slab in our DFT code, 5 runs (80 to 176 atoms): 68 to 540 s each on 16 vCPUs (AMD EPYC, Intel Xeon)."]}